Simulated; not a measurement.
{"property": "energy of slip along a plane", "host": "BN", "host_structure": "zinc-blende", "slip": "slip by 1/6[1 1 -2] on (1 1 1), in the glide set", "condition": "2×10²⁰ free electrons per cm³", "series": ["The slip by 1/6[1 1 -2] on (1 1 1), in the glide set in zinc-blende BN, by free carriers"], "definition": "It's the generalised stacking-fault energy: the excess over the perfect crystal, for each unit of area, as the crystal above a plane slips on that below. Its highest value is the unstable fault energy, and isn't a dislocation's Peierls barrier. On the straight path the atoms and the cell relax only along the normal. No atom relaxes along the vector, and the plane keeps its smallest cell, so a lower route may exist. The carriers have a uniform background of opposite charge in place of dopants, in the neutral crystal's lattice. The smearing weakens their binding, and a deep level can draw only on the carriers of this short cell.", "method": "r²SCAN, with plane waves and PAW, in a leaning periodic cell of 22 atoms with no vacuum, and one slip plane in its 23 Å. The learned potential PET-MAD mapped 77 shifts, up to 0.5 Å to either side of the straight path, in the unstrained neutral crystal. It found no route over 4% lower, and r²SCAN's top fell by under 2% when it was shaken and freed sideways. The plane waves faded out smoothly about a cutoff of 510 eV, with Gaussian smearing of 0.1 eV, and energies are taken to zero width. It was relaxed on 14×14×1 k-points, and its energy is on 32×32×2. The DFT code's search for lower electronic states ran on each final structure, and included magnetic ones. HSE06, PBEsol and LDA repeated the highest points and the end as single points on r²SCAN's structures, at 480, 480 and 480 eV. The structures were scaled by 0.999 for PBEsol and 0.992 for LDA, which brings the pure host to that functional's own volume. HSE06 took the coarser mesh, and its energies add r²SCAN's change from that to the finer one. There is no spin–orbit coupling, and no vibration or temperature. Neighbours are listed out to 1.91 Å, or to 1.22 times the nearest one's distance if that is more.", "known_errors": "The energy of slip hasn't been checked against measurements. Cells half as long again moved six curves' tops by 0.3% on average. A search on a wider grid, with about four times the points, found no lower unbroken path for any of 20 curves drawn at random. The effect of strain or of carriers hasn't been checked against measurements.", "geometry_r2SCAN": {"vector_in_the_printed_cells_ang": [1.276, 0.737, 0.0], "its_length_ang": 1.474, "gap_between_the_atomic_planes_ang": 0.521}, "straight_path": {"highest_energy_mJ_per_m2": {"r2SCAN": 3537, "HSE06": 3662, "PBEsol": 3567, "LDA": 3739}, "agreement": "The methods agree on the sign. They span 202, or 6% of their mean size.", "its_share_of_the_vector": 0.5, "steepest_slope_r2SCAN_GPa": 78.27, "curve_r2SCAN": {"share_of_the_vector": [0.1, 0.2, 0.3, 0.4, 0.5, 0.6, 0.7, 0.8, 0.9, 1.0], "energy_mJ_per_m2": [532, 1627, 2651, 3306, 3537, 3357, 2752, 1779, 730, 218], "restoring_stress_GPa": [63.72, 77.4, 58.52, 29.98, 1.69, -26.52, -55.11, -73.9, -61.28, 0.0], "expansion_along_the_normal_ang": [0.01, 0.02, 0.04, 0.06, 0.07, 0.07, 0.06, 0.05, 0.04, 0.04], "shortest_distance_across_the_plane_ang": ["N–B 1.51", "N–B 1.47", "N–B 1.45", "N–B 1.43", "N–B 1.43", "N–B 1.43", "N–B 1.45", "N–B 1.47", "N–B 1.51", "N–B 1.57"]}, "at_the_highest_point_r2SCAN": {"on_the_coarser_mesh_mJ_per_m2": 3528, "nearest_inequivalent_atoms": [{"element": "N", "height_ang": -2.39, "neighbours_ang": "1 B at 1.553, 3 B at 1.566", "bader_charge_e": -2.26}, {"element": "B", "height_ang": -1.86, "neighbours_ang": "1 N at 1.537, 3 N at 1.566", "bader_charge_e": 2.27}, {"element": "N", "height_ang": -0.32, "neighbours_ang": "2 B at 1.430, 1 B at 1.537", "bader_charge_e": -2.3}, {"element": "B", "height_ang": 0.32, "neighbours_ang": "2 N at 1.430, 1 N at 1.536", "bader_charge_e": 2.29}, {"element": "N", "height_ang": 1.86, "neighbours_ang": "1 B at 1.536, 3 B at 1.564", "bader_charge_e": -2.29}, {"element": "B", "height_ang": 2.38, "neighbours_ang": "1 N at 1.558, 3 N at 1.564", "bader_charge_e": 2.27}], "cell_ang": [[2.552, 0.0, 0.0], [1.276, 2.21, 0.0], [-0.638, -0.368, 22.99]], "atoms_ang": ["B 1.276 0.737 0.290", "N 1.276 0.737 1.846", "B 2.552 1.474 2.373", "N 2.552 1.474 3.928", "B 0.000 0.000 4.456", "N 0.000 0.000 6.010", "B 1.276 0.737 6.538", "N 1.276 0.737 8.091", "B 2.552 1.474 8.622", "N 2.552 1.474 10.159", "B 0.638 0.368 10.805", "N 0.638 0.368 12.341", "B 1.914 1.105 12.864", "N 1.914 1.105 14.423", "B 3.191 1.842 14.947", "N 3.191 1.842 16.506", "B 0.638 0.368 17.030", "N 0.638 0.368 18.589", "B 1.914 1.105 19.114", "N 1.914 1.105 20.671", "B 3.191 1.842 21.197", "N 3.191 1.842 22.754"]}}, "energy_at_the_straight_path's_end_mJ_per_m2": {"r2SCAN": 218, "HSE06": 219, "PBEsol": 188, "LDA": 202}, "perfect_crystal_r2SCAN": {"space_group": "F-43m (216)", "unstrained_cell_to_which_the_indices_refer": {"a_ang": 3.61, "b_ang": 3.61, "c_ang": 3.61, "alpha": 90.0, "beta": 90.0, "gamma": 90.0}, "bulk_modulus_at_fixed_shape_and_sites_GPa": 391, "unstrained_gap_eV": 5.0, "atoms": [{"element": "B", "neighbours_ang": "4 N at 1.563", "bader_charge_e": 2.26}, {"element": "N", "neighbours_ang": "4 B at 1.563", "bader_charge_e": -2.26}]}, "run_times": ["r²SCAN relaxation of the perfect crystal, in the DFT code (2 atoms): 6 s on 8 vCPUs (AMD EPYC).", "a search of paths of slip on the learned potential PET-MAD (12 atoms): 20 s on 16 vCPUs (AMD EPYC).", "r²SCAN single points of the perfect crystal, in the DFT code (22 atoms): 110 s on 8 vCPUs (AMD EPYC 9755).", "r²SCAN relaxations and single points along a slip, in the DFT code, 2 runs (22 atoms): 459 to 1,587 s each on 16 vCPUs (AMD EPYC 9755).", "HSE06 single points on r²SCAN's structures, in the DFT code (22 atoms): 433 s on 16 vCPUs (AMD EPYC 9755).", "PBEsol search for the perfect crystal's volume, in the DFT code (2 atoms): 4 s on 8 vCPUs (AMD EPYC).", "PBEsol single points on r²SCAN's structures, in the DFT code (22 atoms): 175 s on 16 vCPUs (Intel Xeon).", "LDA search for the perfect crystal's volume, in the DFT code (2 atoms): 3 s on 8 vCPUs (AMD EPYC).", "LDA single points on r²SCAN's structures, in the DFT code (22 atoms): 101 s on 16 vCPUs (Intel Xeon)."]}